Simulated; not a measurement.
{"series": "Paramagnetic pairs with P on a site of Si in hafnon, HfSiO₄, at the charge 0", "what_changes": "its partner (a small v is a vacancy)", "about": "These values are gathered from the members' own records, and the series may have further members that aren't given here. A pair of members is compared in the methods that have both. The methods disagree on it if two put it in opposite orders, each by more than any stated margin, and it's otherwise too close to tell if one is within that margin. Signs are counted likewise. A percentage is null where the mean size is within the margin. Agreement between methods doesn't show that they're right.", "quantities": [{"quantity": "the principal hyperfine coupling of ¹⁷⁷Hf, for the shell and along the axis where it's largest in HSE06, in MHz", "methods_and_checks": ["These are calculated by DFT in VASP, in HSE06, a dielectric-dependent PBE0, r²SCAN and PBEsol, all at HSE06's static structure, with no spin–orbit coupling. Even in the hybrids, a small isotropic part can be off by tens of per cent or more for that reason, as each record's tests on radicals show. Each cell has one k-point. For the same spin density a coupling goes as 1/S. Against measured couplings, HSE06's median error in size was 7% for nuclei other than transition-metal guests' own, which passed our check, and 39% for those, which missed it: d³ and d⁵ ions were too small, and the d⁷ and d⁸ ions of Co, Ni and Cu too large."], "members": [{"member": "Si_Hf, S = 1/2", "HSE06": 2.54, "DD-PBE0": 2.46, "r²SCAN": 2.68, "PBEsol": 3.8}, {"member": "Ti_Hf, S = 1/2", "note": "the PAW file's error in its metal's a is large", "HSE06": 4.14, "DD-PBE0": 4.13, "r²SCAN": 4.02, "PBEsol": 5.01}, {"member": "v_Hf, S = 1/2", "note": "never the lowest charge", "HSE06": -12.9, "DD-PBE0": -12.9, "r²SCAN": -13.1, "PBEsol": -11.4}, {"member": "v_O, S = 1/2", "note": "never the lowest charge", "HSE06": 111.0, "DD-PBE0": 112.0, "r²SCAN": 103.0}, {"member": "v_Si, S = 1/2", "HSE06": 7.29, "DD-PBE0": 7.16, "r²SCAN": 8.93, "PBEsol": 10.5}]}, {"quantity": "the principal hyperfine coupling of ¹⁷O, for the shell and along the axis where it's largest in HSE06, in MHz", "methods_and_checks": ["These are calculated by DFT in VASP, in HSE06, a dielectric-dependent PBE0, r²SCAN and PBEsol, all at HSE06's static structure, with no spin–orbit coupling. Even in the hybrids, a small isotropic part can be off by tens of per cent or more for that reason, as each record's tests on radicals show. Each cell has one k-point. For the same spin density a coupling goes as 1/S. Against measured couplings, HSE06's median error in size was 7% for nuclei other than transition-metal guests' own, which passed our check, and 39% for those, which missed it: d³ and d⁵ ions were too small, and the d⁷ and d⁸ ions of Co, Ni and Cu too large."], "members": [{"member": "Si_Hf, S = 1/2", "HSE06": -132.0, "DD-PBE0": -132.0, "r²SCAN": -137.0, "PBEsol": -127.0}, {"member": "Ti_Hf, S = 1/2", "note": "the PAW file's error in its metal's a is large", "HSE06": -15.0, "DD-PBE0": -14.9, "r²SCAN": -17.9, "PBEsol": -19.1}, {"member": "v_Hf, S = 1/2", "note": "never the lowest charge", "HSE06": -301.0, "DD-PBE0": -305.0, "r²SCAN": -329.0, "PBEsol": -203.0}, {"member": "v_O, S = 1/2", "note": "never the lowest charge", "HSE06": -45.5, "DD-PBE0": -45.8, "r²SCAN": -48.7, "PBEsol": -45.0}, {"member": "v_Si, S = 1/2", "HSE06": -294.0, "DD-PBE0": -297.0, "r²SCAN": -327.0, "PBEsol": -236.0}], "agreement": {"margin": 1.0, "all methods": {"on_each_member's_sign": {"agree": 5, "disagree": 0}, "on_each_pair's_order": {"agree": 9, "disagree": 1}}, "DD-PBE0 against HSE06": {"on_each_member's_sign": {"agree": 5, "disagree": 0}, "on_each_pair's_order": {"agree": 10, "disagree": 0}, "mean_difference": -1.44, "mean_absolute_difference_as_percent_of_the_mean_size": 0.9, "mean_absolute_difference_in_changes_between_members_as_percent_of_their_mean_size": 1.4}, "r²SCAN against HSE06": {"on_each_member's_sign": {"agree": 5, "disagree": 0}, "on_each_pair's_order": {"agree": 10, "disagree": 0}, "mean_difference": -14.4, "mean_absolute_difference_as_percent_of_the_mean_size": 9.2, "mean_absolute_difference_in_changes_between_members_as_percent_of_their_mean_size": 10.4}, "PBEsol against HSE06": {"on_each_member's_sign": {"agree": 5, "disagree": 0}, "on_each_pair's_order": {"agree": 9, "disagree": 1}, "mean_difference": 31.5, "mean_absolute_difference_as_percent_of_the_mean_size": 21.0, "mean_absolute_difference_in_changes_between_members_as_percent_of_their_mean_size": 31.9}}}, {"quantity": "the principal hyperfine coupling of ²⁹Si, for the shell and along the axis where it's largest in HSE06, in MHz", "methods_and_checks": ["These are calculated by DFT in VASP, in HSE06, a dielectric-dependent PBE0, r²SCAN and PBEsol, all at HSE06's static structure, with no spin–orbit coupling. Even in the hybrids, a small isotropic part can be off by tens of per cent or more for that reason, as each record's tests on radicals show. Each cell has one k-point. For the same spin density a coupling goes as 1/S. Against measured couplings, HSE06's median error in size was 7% for nuclei other than transition-metal guests' own, which passed our check, and 39% for those, which missed it: d³ and d⁵ ions were too small, and the d⁷ and d⁸ ions of Co, Ni and Cu too large."], "members": [{"member": "Si_Hf, S = 1/2", "HSE06": -2741.0, "DD-PBE0": -2757.0, "r²SCAN": -2707.0, "PBEsol": -2588.0}, {"member": "Ti_Hf, S = 1/2", "note": "the PAW file's error in its metal's a is large", "HSE06": -5.62, "DD-PBE0": -5.49, "r²SCAN": -7.31, "PBEsol": -9.08}, {"member": "v_Hf, S = 1/2", "note": "never the lowest charge", "HSE06": 34.3, "DD-PBE0": 34.3, "r²SCAN": 35.2, "PBEsol": 29.2}, {"member": "v_O, S = 1/2", "note": "never the lowest charge", "HSE06": -41.5, "DD-PBE0": -41.3, "r²SCAN": -42.3, "PBEsol": -45.3}, {"member": "v_Si, S = 1/2", "HSE06": -1.19, "DD-PBE0": -1.19, "r²SCAN": -1.07, "PBEsol": -1.01}], "agreement": {"margin": 1.0, "all methods": {"on_each_member's_sign": {"agree": 5, "disagree": 0}, "on_each_pair's_order": {"agree": 10, "disagree": 0}}, "DD-PBE0 against HSE06": {"on_each_member's_sign": {"agree": 5, "disagree": 0}, "on_each_pair's_order": {"agree": 10, "disagree": 0}, "mean_difference": -3.13, "mean_absolute_difference_as_percent_of_the_mean_size": 0.6, "mean_absolute_difference_in_changes_between_members_as_percent_of_their_mean_size": 0.6}, "r²SCAN against HSE06": {"on_each_member's_sign": {"agree": 5, "disagree": 0}, "on_each_pair's_order": {"agree": 10, "disagree": 0}, "mean_difference": 6.51, "mean_absolute_difference_as_percent_of_the_mean_size": 1.3, "mean_absolute_difference_in_changes_between_members_as_percent_of_their_mean_size": 1.3}, "PBEsol against HSE06": {"on_each_member's_sign": {"agree": 5, "disagree": 0}, "on_each_pair's_order": {"agree": 10, "disagree": 0}, "mean_difference": 28.2, "mean_absolute_difference_as_percent_of_the_mean_size": 5.9, "mean_absolute_difference_in_changes_between_members_as_percent_of_their_mean_size": 5.7}}}]}